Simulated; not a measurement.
{"formula": "Ca5Ni6Ge6", "space_group": "Im-3m", "property": "orbital make-up of the electronic states", "method": {"name": "r²SCAN, with Löwdin's projections of the states", "program": "our DFT code", "known_error": "In our tests on 61 crystals, our DFT code and VASP agreed within 0.05 eV on a centre and 1 point on a share nine times in ten, but another choice of orbitals often changes a share by 10 to 60% of itself, and typically moves a centre by 0.1 eV, or by 0.3 for an early metal's d and 0.7 for a metal's p."}, "notes": ["Our DFT code projects the states on free atoms' orbitals, made orthogonal by Löwdin's method, and our own script averages over energy, so counts and shares are approximate.", "A shell's centre is the mean energy of the middle 80% of its filled states, over all its element's atoms, and its marks are the means around their 10% and 90% points. Its count includes its share of the bonds, so a formally empty shell has one too.", "Energies are from the Fermi level, and states are counted down to −12 eV, or −17 for Ge 4s and Ge 4p. A shell may have gaps between its marks, so its centre is a mean and needn't be a level. Weight in a distant band can pull a mark far out, and the centre too.", "Densities of states are of both spins, and are converged to about 5%, except beside narrow peaks and in dips. Those at the Fermi level are averaged over about 0.1 eV, so beside a steep edge they take in its tail.", "The rest of the states lies in shells that aren't named, such as most elements' outer s, or in no orbital, as between the atoms. Most metals' empty p shells aren't projected on, so their neighbours' counts and shares take in part of that weight.", "The empty d shell of Ca is projected on for the shares, and not for the counts.", "The d shell of Ca is wide enough to take in part of the neighbours' states, so its weight at the Fermi level can be too high."], "structure": {"cell": {"a": 8.452}, "sites": [["Ca", "2a", 0, 0, 0], ["Ca", "8c", 0.25, 0.25, 0.25], ["Ni", "12d", 0.25, 0, 0.5], ["Ge", "12e", 0.3524, 0, 0]], "relaxed_in": "r²SCAN", "starting_structure": "a guess, made by putting other elements into another crystal's structure, and relaxing or resizing it with learned potentials"}, "values": {"filled_shells": {"Ni 3d": {"electrons_per_atom": 9.0, "centre_eV": -1.78, "lower_mark_eV": -3.0, "upper_mark_eV": -1.0}, "Ge 4s": {"electrons_per_atom": 1.6, "centre_eV": -8.83, "lower_mark_eV": -11.2, "upper_mark_eV": -4.7}, "Ge 4p": {"electrons_per_atom": 3.5, "centre_eV": -3.06, "lower_mark_eV": -5.9, "upper_mark_eV": -0.9}}, "states_at_the_fermi_level_per_eV_per_atom": 0.36, "mean_states_per_eV_per_atom_in_ranges_from_the_fermi_level": {"−1.5 to 0 eV": 1.01, "−0.3 to 0 eV": 0.37, "0 to 0.3 eV": 0.25, "0 to 1.5 eV": 0.38}, "shares_at_the_fermi_level_percent": {"Ni 3d": 37, "Ge 4p": 29, "Ca 3d": 18, "Ge 4s": 1, "the rest": 15}, "states_at_the_fermi_level_per_eV_per_atom_of_its_element": {"Ca 3d": 0.23, "Ni 3d": 0.38, "Ge 4s": 0.013, "Ge 4p": 0.3}}, "ground_state": {"method": "r²SCAN", "program": "our DFT code", "energy_above_hull_meV_per_atom": 31, "magnetic_order": "none"}, "notes_on_the_results": {"notes": ["Within 1.5 eV of the Fermi level the density of states, per eV and atom and averaged over about 0.1 eV, is highest (2.76) at −1.30 eV. It stays above half of that from −2.18 to −1.18 eV, which reaches beyond those 1.5 eV. Within 1.5 eV of the Fermi level it is lowest (0.16) at +0.30 eV."]}, "run_times": {"this_property": ["Our DFT code, r²SCAN single point with density of states, 2 runs (17 atoms, 6×6×6 k-mesh, 11×11×11 k-mesh for the density of states): 22 s each on 16 vCPUs (AMD EPYC).", "Of these, the runs added for the analysis of the shells (methods run: r²SCAN) used 5.9 vCPU-minutes.", "Of these, the runs added for the analysis of the Fermi level (methods run: r²SCAN) used 5.9 vCPU-minutes.", "A calculation may also rest on runs that weren't added for it."]}}